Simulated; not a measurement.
{"property": "nucleation of a metal on a surface: a small cluster, flat against heaped", "metal": "Al", "atoms": 6, "substrate": "bare monoclinic HfO₂(-111)", "series": ["Al clusters on bare monoclinic HfO₂(-111), by the number of atoms", "Clusters of 6 atoms on bare monoclinic HfO₂(-111), by the metal", "Clusters of 6 Al atoms, by the substrate"], "slab": "The slab was cut from the bulk crystal, with 3 trilayers, of which the lowest is held. Its back is bare and relaxed. Its cell has 108 atoms.", "method": "Plane-wave PAW DFT, with a dipole correction, a 2×2 k-mesh and 0.03 eV of Gaussian smearing, from which the energies are extrapolated to none. r²SCAN+rVV10 (cutoff 570 eV) chose the structures. PBEsol (510 eV) and rev-vdW-DF2 (510 eV) relaxed those again wherever they give a value, with no wider search. All are on r²SCAN+rVV10's lattice. HSE06+D3(BJ) (510 eV) gives single points on r²SCAN+rVV10's structures. In the DFT code each final energy had a search for lower electronic states with collinear spins, which doesn't try every magnetic order. There is no spin–orbit, zero-point or thermal term, and no vibrations were calculated. The free atom is in each method's lowest state, which needn't be the real atom's.", "search": "The learned potentials PET-MAD-S v1.6.0 and PET-OMat-S v1.0.0 (with D3) and a third one relaxed 530 random, grown and altered starts, and any that split or came within 4.3 Å of its periodic image was dropped. r²SCAN+rVV10 at 450 eV on a 1×1 k-mesh shifted off Γ began to relax 23 of their low structures, and went on with 8, of which 2 had the full settings. A potential also chose some of the relaxations' steps, but every structure here ends on DFT's own forces (at most 0.06 eV/Å, or 0.08 in the other relaxed methods).", "definitions": "A cluster is heaped if an atom sits on top of others, or stands over 1.2 Å above one and clearly further from the slab, so an upright one counts. Any other is called flat, and can be tilted, puckered or even three-dimensional. Either may be a saddle. One under which a bond of the slab has parted counts apart, as reacted. Reactions, alloying and defects weren't searched for. But for their difference, the energies are of the lower of flat and heaped, and a positive binding is a gain.", "known_errors": "This method missed our own marks against measurements. In r²SCAN+rVV10, dimers' binding on metals had a median error of 47% (0.09 eV; always guessing the measured median gives 34%), too strong in 6 of 14, with the right sign in 10 of 11 changes over 0.1 eV. Lone atoms' binding, nearly all on metals, had a median error of 26% (0.53 eV; always guessing the measured median gives 15%), too strong in 21 of 26, with the right sign in 48 of 62 changes over 0.1 eV. Whether the flat cluster of six is the lower gave the observed wetting in 50 of 59 pairs, and wrongly said 'wets' in 9 and 'does not wet' in 0, while guessing that metals alone are wetted gets 50. No nitride, silica or passivated face was among these. A search of twice the effort from another seed, on 25 random pairs of this sort, ended over 0.1 eV lower for 8 of 129 structures and as much higher for 1 (by at most 1.2 eV, or 11% of that one's binding against free atoms). It found 6 forms that the first hadn't, and missed 3. With a denser mesh (and a metal one layer thicker) or a wider sheet, the binding per atom of 12 clusters of four against free atoms moved by at most 0.09 eV (2%). Heaped less flat moved by at most 0.11 eV (10% of its mean size), but for one case whose new search missed the lowest heap, by 2.0 eV.", "doubts": ["Some of these results are doubtful; see the notes after them."], "note": "Its flat form's atoms differ in height by 1.1 Å, so that form isn't a level layer.", "energies_eV": {"heaped less flat, for the whole cluster (positive if flat is lower)": {"r²SCAN+rVV10": -0.34, "PBEsol": -0.43, "rev-vdW-DF2": -0.44, "HSE06+D3(BJ)": -0.31}, "binding per atom, against lone adatoms": {"r²SCAN+rVV10": 0.6, "PBEsol": 0.67, "rev-vdW-DF2": 0.59, "HSE06+D3(BJ)": 0.66}, "binding of the last atom, against a lone adatom": {"r²SCAN+rVV10": 0.91, "PBEsol": 1.08, "rev-vdW-DF2": 1.05}, "energy per atom over the bulk metal": {"r²SCAN+rVV10": 0.71, "PBEsol": 0.76, "rev-vdW-DF2": 0.61}, "binding per atom, against free atoms": {"r²SCAN+rVV10": 3.03, "PBEsol": 3.05, "rev-vdW-DF2": 2.73, "HSE06+D3(BJ)": 3.03}, "binding against two clusters, of 4 and 2 atoms": {"r²SCAN+rVV10": 1.61, "PBEsol": 1.66, "rev-vdW-DF2": 1.57, "HSE06+D3(BJ)": 1.67}, "binding against two clusters, of 3 and 3 atoms": {"r²SCAN+rVV10": 1.7, "PBEsol": 1.9, "rev-vdW-DF2": 1.74}}, "agreement_on_the_sign": {"heaped less flat, for the whole cluster (positive if flat is lower)": "all 4 methods agree", "binding per atom, against lone adatoms": "all 4 methods agree"}, "structures_in_r²SCAN+rVV10": {"surface_cell_ang": [[11.87, 0.0], [-4.94, 11.03]], "flat": {"shape": "three-dimensional", "raised_atoms": 0, "distances_between_neighbours_ang": [2.47, 2.53, 2.54, 2.56, 2.56, 2.61, 2.71, 2.9, 3.02], "each_atom's_nearest_in_the_slab_ang": ["O 1.81, O 2.02", "O 3.17, Hf 3.35, O 3.55", "O 1.92", "O 1.79", "O 3.18, Hf 3.21, O 3.23, Hf 3.43, O 3.63, O 3.65", "O 2.01"], "heights_over_the_clean_slab's_highest_atom_but_H_ang": [0.7, 1.82, 1.14, 1.47, 1.65, 1.52], "largest_move_of_a_slab_atom_but_H_ang": 0.26, "atoms'_Hirshfeld_moments_muB": [0.0, 0.0, 0.0, 0.0, 0.0, 0.0], "moment_of_the_cell_muB": 0.0, "highest_filled_and_lowest_empty_level_on_the_mesh_from_the_vacuum_eV": [-4.58, -3.66], "binding_within_the_cluster_lifted_off_and_frozen_eV": 11.25, "binding_of_that_frozen_cluster_to_the_slab_eV": 6.57, "distance_to_its_periodic_image_ang": 5.6, "atoms_from_its_middle_ang": ["Al -1.38 2.85 -0.68", "Al -1.32 0.56 0.44", "Al 1.46 -0.38 -0.25", "Al -0.97 -1.92 0.09", "Al 0.83 1.95 0.27", "Al 1.38 -3.06 0.14"], "nearest_slab_atoms_ang": ["O -1.77 -2.58 -1.37", "O -1.19 4.53 -1.32", "O 1.94 0.01 -2.07", "O 1.10 -3.59 -1.78", "O -1.31 2.34 -2.64", "Hf 0.08 3.92 -2.95", "Hf -3.34 1.65 -2.46", "Hf 2.41 -2.01 -2.49", "O -3.87 3.82 -1.95", "Hf -0.13 0.51 -2.69", "O -2.09 -0.09 -2.56", "O 1.87 3.99 -1.93", "Hf 2.93 2.05 -2.15"]}, "heaped": {"shape": "three-dimensional", "raised_atoms": 1, "distances_between_neighbours_ang": [2.48, 2.54, 2.57, 2.59, 2.59, 2.69, 2.73, 2.78, 2.98], "each_atom's_nearest_in_the_slab_ang": ["O 2.92, Hf 2.96", "O 1.82, O 2.01", "Hf 3.41", "O 1.95", "O 1.78", "O 1.84"], "heights_over_the_clean_slab's_highest_atom_but_H_ang": [1.68, 0.7, 2.1, 1.12, 1.16, 1.86], "largest_move_of_a_slab_atom_but_H_ang": 0.32, "atoms'_Hirshfeld_moments_muB": [0.0, 0.0, 0.0, 0.0, 0.0, 0.0], "moment_of_the_cell_muB": 0.0, "highest_filled_and_lowest_empty_level_on_the_mesh_from_the_vacuum_eV": [-4.56, -3.46], "binding_within_the_cluster_lifted_off_and_frozen_eV": 11.16, "binding_of_that_frozen_cluster_to_the_slab_eV": 6.99, "distance_to_its_periodic_image_ang": 7.1, "atoms_from_its_middle_ang": ["Al 0.59 1.42 0.24", "Al -1.86 1.99 -0.74", "Al -1.48 -0.09 0.67", "Al 0.87 -1.07 -0.32", "Al -1.37 -2.38 -0.28", "Al 3.26 0.13 0.43"], "nearest_slab_atoms_ang": ["O -2.38 -3.35 -1.39", "O -1.89 3.70 -1.37", "O 3.79 0.26 -1.34", "O 1.26 -0.81 -2.21", "O -2.04 1.49 -2.68", "Hf -0.62 3.09 -3.01", "O 1.17 3.19 -2.01", "Hf 2.14 1.26 -2.27", "Hf 1.64 -2.90 -2.53", "Hf -0.82 -0.32 -2.67", "Hf -4.03 0.81 -2.54", "O -2.81 -0.94 -2.58", "O -4.57 2.96 -1.98", "O 0.43 -4.49 -1.93", "O -0.41 -2.37 -3.36", "Hf -1.34 -4.30 -3.00"]}}, "states_in_HSE06+D3(BJ)": {"flat": {"moment_of_the_cell_muB": 0.0, "highest_filled_and_lowest_empty_level_on_the_mesh_from_the_vacuum_eV": [-4.7, -3.41]}, "heaped": {"moment_of_the_cell_muB": 0.0, "highest_filled_and_lowest_empty_level_on_the_mesh_from_the_vacuum_eV": [-4.64, -3.22]}, "clean slab": {"band_edges_from_the_vacuum_on_a_2x2_mesh_through_Gamma_eV": [-7.52, -1.91]}, "D3's_part_of_heaped_less_flat_which_can_jump_with_coordination_eV": 0.02}, "lone_adatom": {"binding_against_the_free_atom_eV": {"r²SCAN+rVV10": 2.42, "PBEsol": 2.38, "rev-vdW-DF2": 2.15, "HSE06+D3(BJ)": 2.37}, "in_r²SCAN+rVV10": {"each_atom's_nearest_in_the_slab_ang": ["O 1.85, O 2.13"], "heights_over_the_clean_slab's_highest_atom_but_H_ang": [0.69], "largest_move_of_a_slab_atom_but_H_ang": 0.27, "bader_charge_e": 0.68, "atoms'_Hirshfeld_moments_muB": [0.2], "moment_of_the_cell_muB": 1.0, "highest_filled_and_lowest_empty_level_on_the_mesh_from_the_vacuum_eV": [-4.14, -3.0]}}, "free_atom's_unpaired_electrons": {"r²SCAN+rVV10": 1.0, "PBEsol": 1.0, "rev-vdW-DF2": 1.0, "HSE06+D3(BJ)": 1.0}, "bulk_metal_cohesive_energy_eV": {"r²SCAN+rVV10": 3.74, "PBEsol": 3.81, "rev-vdW-DF2": 3.35}, "clean_slab_in_r²SCAN+rVV10": {"band_edges_from_the_vacuum_on_a_2x2_mesh_through_Gamma_eV": [-6.84, -2.35]}, "other_runs": "Those of the lone adatom, the clean slab and the other references are in this pair's record of two atoms, and each smaller cluster's in its own.", "notes_on_the_results": {"doubts": ["With 1 Al a reacted structure lies lower in r²SCAN+rVV10, so the intact ones that the energies use are only metastable."]}, "run_times": ["relaxations with a learned potential, and not DFT, 5 runs (114 atoms): 2 to 33 s each on one shared H100.", "search for a cluster's structures on the learned potential PET-MAD-S v1.6.0 (114 atoms): 629 s on 8 vCPUs (Intel Xeon).", "search for a cluster's structures on the learned potential PET-OMat-S v1.0.0 (114 atoms): 412 s on 8 vCPUs (AMD EPYC).", "r²SCAN+rVV10 points of a first look at a cluster, in the DFT code, 8 runs (114 atoms): 170 to 938 s each on 8 vCPUs (AMD EPYC, Intel Xeon).", "r²SCAN+rVV10 points of a first look at a cluster (first steps chosen on PET-MAD-S v1.6.0, corrected to them), in the DFT code, 9 runs (114 atoms): 380 to 1,581 s each on 8 vCPUs (AMD EPYC, Intel Xeon).", "r²SCAN+rVV10 points of a first look at a cluster (first steps chosen on PET-OMat-S v1.0.0, corrected to them), in the DFT code, 6 runs (114 atoms): 256 to 1,889 s each on 8 vCPUs (AMD EPYC, Intel Xeon).", "r²SCAN+rVV10 points that relax a cluster, in the DFT code, 3 runs (114 atoms): 48 to 305 s each on 8 vCPUs (AMD EPYC, Intel Xeon).", "r²SCAN+rVV10 points that relax a cluster (first steps chosen on PET-MAD-S v1.6.0, corrected to them), in the DFT code, 3 runs (114 atoms): 135 to 1,083 s each on 8 vCPUs (AMD EPYC, Intel Xeon).", "r²SCAN+rVV10 points that relax a cluster (first steps chosen on PET-OMat-S v1.0.0, corrected to them), in the DFT code, 2 runs (114 atoms): 97 to 200 s each on 8 vCPUs (AMD EPYC).", "r²SCAN+rVV10 points that relax a cluster, with the search for lower states (first steps chosen on PET-MAD-S v1.6.0, corrected to them), in the DFT code (114 atoms): 2,162 s on 16 vCPUs (Intel Xeon 6975P-C).", "r²SCAN+rVV10 points that relax a cluster, with the search for lower states, in the DFT code (114 atoms): 3,410 s on 16 vCPUs (Intel Xeon Platinum 8259CL).", "PBEsol points that relax a cluster, with the search for lower states (first steps chosen on PET-MAD-S v1.6.0, corrected to them), in the DFT code (114 atoms): 1,087 s on 16 vCPUs (Intel Xeon).", "rev-vdW-DF2 points that relax a cluster, with the search for lower states (first steps chosen on PET-MAD-S v1.6.0, corrected to them), in the DFT code (114 atoms): 518 s on 16 vCPUs (AMD EPYC).", "HSE06+D3(BJ) single point, with no result as it ran out of memory, 2 runs: 4,034 to 6,036 s each on 32 vCPUs (AMD EPYC).", "HSE06+D3(BJ) single point of a cluster on its slab, with the search for lower states, in the DFT code, 2 runs (114 atoms): 2,570 to 4,447 s each on 60 vCPUs (AMD EPYC, Intel Xeon).", "r²SCAN+rVV10 single points of a cluster lifted off its slab, with the search for lower states, in the DFT code, 2 runs (6 atoms): 155 to 1,131 s each on 8 vCPUs (AMD EPYC, Intel Xeon).", "PBEsol points that relax a cluster, with the search for lower states, in the DFT code (114 atoms): 1,014 s on 16 vCPUs (Intel Xeon).", "rev-vdW-DF2 points that relax a cluster, with the search for lower states, in the DFT code (114 atoms): 901 s on 16 vCPUs (Intel Xeon)."]}